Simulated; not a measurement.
{"series": "Adsorption of AlMe3 on bare TiO₂ and SrTiO₃, beyond DFT", "what_changes": "the form and face", "about": "These values are gathered from the members' own records, and the series may have further members that aren't given here. A pair of members is compared in the methods that have both. The methods disagree on it if two put it in opposite orders, each by more than any stated margin, and it's otherwise too close to tell if one is within that margin. Signs are counted likewise. A percentage is null where the mean size is within the margin. Agreement between methods doesn't show that they're right.", "quantities": [{"quantity": "adsorption energy, in eV", "methods_and_checks": ["Plane-wave PAW DFT, with one adsorbate in a periodic slab's cell. A learned potential proposed the poses, r²SCAN+rVV10 relaxed the best, and the other functionals took its lowest structure, which they relaxed again on metals and left as it was elsewhere, so another form may be lower in them. Each value is for the lowest structure found in which the adsorbate stays whole, counted from the clean slab and the free adsorbate, and is negative for binding. A member that reacted in every start, or in effect in its lowest structure, is missing. Reactions weren't searched for and no barrier was calculated, so a member with no remark on a lower product may be only metastable too. Members can also differ in their cell, as each one's coverage shows, and unlike surfaces in their slab's thickness and in how fully they're ended. The methods beyond DFT are single points on r²SCAN+rVV10's structures. The RPA takes the whole slab and PBEsol's orbitals, and rSE adds renormalised single excitations. A CCSD(T)-corrected value is RPA+rSE's on the slab, or failing that r²SCAN+rVV10's, plus CCSD(T)'s difference from it on a capped cluster."], "members": [{"member": "bare rutile TiO₂(110)", "note": "0.9 per nm²; C bonded to the surface's Ti at 2.17 Å, with 1 Al–C bond much stretched; counted from the monomer, though its vapour can be largely dimers; the search also met a lower product of a reaction, at -3.46 eV in r²SCAN+rVV10; in r²SCAN+rVV10 its class is unchecked against measurements; its own record has a doubt; in RPA+rSE its class is unchecked against measurements", "RPA+rSE": -1.57, "RPA": -1.33, "r²SCAN+rVV10": -1.56, "rev-vdW-DF2": -1.26, "RPBE-D3": -1.27, "HSE06-D3": -1.73, "ωB97M-V": -1.67}, {"member": "bare anatase TiO₂(101)", "note": "0.9 per nm²; Al bonded to the surface's O at 1.82 Å; counted from the monomer, though its vapour can be largely dimers; in r²SCAN+rVV10 its class is unchecked against measurements; in RPA+rSE its class is unchecked against measurements", "RPA+rSE": -1.79, "RPA": -1.34, "r²SCAN+rVV10": -1.65, "rev-vdW-DF2": -1.37, "RPBE-D3": -1.37, "HSE06-D3": -1.8, "ωB97M-V": -1.59}], "agreement": {"margin": 0.05, "all methods": {"on_each_member's_sign": {"agree": 2, "disagree": 0}, "on_each_pair's_order": {"agree": 0, "disagree": 1}}, "RPA against RPA+rSE": {"on_each_member's_sign": {"agree": 2, "disagree": 0}, "on_each_pair's_order": {"agree": 0, "disagree": 0, "too_close_to_tell": 1}, "mean_difference": 0.345, "mean_absolute_difference_as_percent_of_the_mean_size": 20.5, "mean_absolute_difference_in_changes_between_members_as_percent_of_their_mean_size": 95.5}, "r²SCAN+rVV10 against RPA+rSE": {"on_each_member's_sign": {"agree": 2, "disagree": 0}, "on_each_pair's_order": {"agree": 1, "disagree": 0}, "mean_difference": 0.075, "mean_absolute_difference_as_percent_of_the_mean_size": 4.5, "mean_absolute_difference_in_changes_between_members_as_percent_of_their_mean_size": 59.1}, "rev-vdW-DF2 against RPA+rSE": {"on_each_member's_sign": {"agree": 2, "disagree": 0}, "on_each_pair's_order": {"agree": 1, "disagree": 0}, "mean_difference": 0.365, "mean_absolute_difference_as_percent_of_the_mean_size": 21.7, "mean_absolute_difference_in_changes_between_members_as_percent_of_their_mean_size": 50.0}, "RPBE-D3 against RPA+rSE": {"on_each_member's_sign": {"agree": 2, "disagree": 0}, "on_each_pair's_order": {"agree": 1, "disagree": 0}, "mean_difference": 0.36, "mean_absolute_difference_as_percent_of_the_mean_size": 21.4, "mean_absolute_difference_in_changes_between_members_as_percent_of_their_mean_size": 54.5}, "HSE06-D3 against RPA+rSE": {"on_each_member's_sign": {"agree": 2, "disagree": 0}, "on_each_pair's_order": {"agree": 1, "disagree": 0}, "mean_difference": -0.085, "mean_absolute_difference_as_percent_of_the_mean_size": 5.1, "mean_absolute_difference_in_changes_between_members_as_percent_of_their_mean_size": 68.2}, "ωB97M-V against RPA+rSE": {"on_each_member's_sign": {"agree": 2, "disagree": 0}, "on_each_pair's_order": {"agree": 0, "disagree": 1}, "mean_difference": 0.05, "mean_absolute_difference_as_percent_of_the_mean_size": 8.9, "mean_absolute_difference_in_changes_between_members_as_percent_of_their_mean_size": 136.4}}}]}